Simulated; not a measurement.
{"formula": "FrRb2As", "space_group": "Cmcm", "property": "orbital make-up of the electronic states", "method": {"name": "r²SCAN+rVV10, with Löwdin's projections of the states", "program": "our DFT code", "known_error": "In our tests on 61 crystals, our DFT code and VASP agreed within 0.05 eV on a centre and 1 point on a share nine times in ten, but another choice of orbitals often changes a share by 10 to 60% of itself, and typically moves a centre by 0.1 eV, or by 0.3 for an early metal's d and 0.7 for a metal's p."}, "notes": ["Our DFT code projects the states on free atoms' orbitals, made orthogonal by Löwdin's method, and our own script averages over energy, so counts and shares are approximate.", "A shell's centre is the mean energy of the middle 80% of its filled states, over all its element's atoms, and its marks are the means around their 10% and 90% points. Its count includes its share of the bonds, so a formally empty shell has one too.", "Energies are from the Fermi level, and states are counted down to −17 eV. A shell may have gaps between its marks, so its centre is a mean and needn't be a level. Weight in a distant band can pull a mark far out, and the centre too.", "Densities of states are of both spins, and are converged to about 5%, except beside narrow peaks and in dips. Those at the Fermi level are averaged over about 0.1 eV, so beside a steep edge they take in its tail.", "The empty d shells of Fr and Rb aren't projected on, though those of Ca, Sr and Ba are. So the other atoms' figures take in part of that weight, and can read up to about a fifth higher than they would beside one of those three.", "The rest of the states lies in shells that aren't named, such as most elements' outer s, or in no orbital, as between the atoms. Most metals' empty p shells aren't projected on, so their neighbours' counts and shares take in part of that weight.", "These states are calculated without spin–orbit coupling, which would split Rb 4p.", "The remaining notes are on the crystal's structure and ground state.", "Nearly all the compounds of Fr from which the hull is built are copies of like elements' compounds, so a missing competing phase is likelier than usual."], "caution": "Some of these results are doubtful; see the notes after them.", "values": {"filled_shells": {"Rb 4p": {"electrons_per_atom": 6.0, "centre_eV": -12.49, "lower_mark_eV": -12.7, "upper_mark_eV": -12.2}, "As 4s": {"electrons_per_atom": 1.8, "centre_eV": -8.62, "lower_mark_eV": -9.3, "upper_mark_eV": -8.2}, "As 4p": {"electrons_per_atom": 4.7, "centre_eV": -0.49, "lower_mark_eV": -0.9, "upper_mark_eV": -0.2}}, "states_at_the_fermi_level_per_eV_per_atom": 0.12, "mean_states_per_eV_per_atom_in_ranges_from_the_fermi_level": {"−1.5 to 0 eV": 1.0, "−0.3 to 0 eV": 1.34, "0 to 0.3 eV": 0.038, "0 to 1.5 eV": 0.26}, "shares_at_the_fermi_level_percent": {"As 4p": 88, "the rest": 12}, "states_at_the_fermi_level_per_eV_per_atom_of_its_element": {"As 4s": 0.002, "As 4p": 0.43}}, "structure": {"cell": {"a": 5.718, "b": 12.837, "c": 10.392}, "sites": [["Fr", "4c", 0, 0.0593, 0.25], ["Rb", "8f", 0, 0.3375, 0.0673], ["As", "4c", 0, 0.7571, 0.25]], "relaxed_in": "r²SCAN+rVV10", "starting_structure": "a guess, made by putting other elements into another crystal's structure, with its cell estimated from like compounds, by learned potentials and a fit to DFT's volumes"}, "ground_state": {"method": "r²SCAN+rVV10", "program": "our DFT code", "energy_above_hull_meV_per_atom": 34, "magnetic_order": "none"}, "notes_on_the_results": {"notes": ["Averaged over about 0.1 eV, the curve that gives the ranges' means has 0.341 at its own Fermi level, so the figures at the Fermi level depend much on how the states are smeared and sampled.", "Within 1.5 eV of the Fermi level the density of states, per eV and atom and averaged over about 0.1 eV, is highest (2.24) at −0.30 eV. It stays above half of that from −0.53 to −0.12 eV. Unaveraged, it is under 0.002, as in a gap or a very light band, from about −8.11 to −1.31 eV.", "The remaining notes are on the crystal's structure and ground state.", "The crystal's relaxation moved far from the starting structure.", "Spin–orbit coupling takes the ground state's density of states at the Fermi level from 0.12 to 0.10 per eV per atom."]}, "run_times": {"this_property": ["Our DFT code, r²SCAN+rVV10 single point with density of states (8 atoms, 196 k-points, 1,183-point k-mesh for the density of states): 56 s on 16 vCPUs (Intel Xeon)."]}}